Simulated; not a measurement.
{"material": "P6₃mc CdBr₂(0001) [4H polytype] on Fm-3m HfO₂(111)", "family": "junctions of semiconductors and insulators", "design": {"substrate": "HfO2 Fm-3m", "film": "CdBr2", "fit": 1}, "method": "One abrupt interface between two stoichiometric slabs in vacuum, at 0 K, with the film strained to the substrate. Indices are on the axes of each space group's standard setting. Each crystal was relaxed beforehand in r²SCAN+rVV10 in VASP. The learned potential PET-MAD ranked its faces and endings, and with D3 chose the arrangement, and but for magnetic metals and some other magnets set the film's thinning and inner displacements and each slab's far face, which DFT holds as they are. r²SCAN+rVV10 in our DFT code (PAW, 480 eV, dipole correction) relaxed up to 6 Å on each side of the interface, and the same atoms of each slab alone, for up to three pairs of endings. The values are those of the pair with the highest work of separation less the cost of its two cuts, which is the potential's less what the bare slabs gain in DFT. Band edges are those of the unstrained bulk crystals in HSE06, plus any spin–orbit shift from r²SCAN in VASP, lined up by the atoms' potentials in each slab's middle, and followed to the interface along any field there.", "check_against_measurements": {"summary": "The valence offsets were compared with published measurements on 103 pairs, whatever face was measured, and the conduction offsets on 40, many of them derived from measured gaps. They were 0.91 and 0.93 eV off (root mean square). Half of the valence offsets were within 0.38 eV, but 19 missed by over 1 eV, and the worst by 3.9 eV. Sorted afterwards, those with a face that is said to be made neutral by a partly filled plane, or with a warning of a field, did no better than predicting no change, and those with a gap of over 6 eV were about 1.2 eV off. The work and the dipole are unchecked. About a fifth of the library was added after this comparison: most of its magnets, ordered alloys and semimetals, every crystal of over 24 atoms, and those with Pr, Nd or a noble gas.", "properties": {"valence offset": {"bar": "missed, with a mean error in a change of 0.92 eV, against a bar of 0.35 and 1.76 for predicting no change", "least_change_taken_as_resolved": "0.95 eV"}, "conduction offset": {"bar": "missed, with a mean error in a change of 0.70 eV, against a bar of 0.35 and 1.42 for predicting no change", "least_change_taken_as_resolved": "0.95 eV"}}}, "known_limit": "Our DFT code often warns that a k-mesh, which is shifted off Γ, lacks the crystal's symmetry. For 107 bulk crystals with that warning, the HSE06 gaps were within 0.1 eV of VASP's. Its effect on the slabs is untested.", "warnings": ["Nothing tests how far the two crystals would react in time, or whether this interface could be grown. Other faces, endings or oxygen contents can give very different values."], "substrate": {"formula": "HfO2", "space_group": "Fm-3m", "lattice_lengths_A": [5.038, 5.038, 5.038], "face": "(111)", "cells_in_the_ending": 1, "outer_planes_before_relaxing": "O, Hf at 0.7 Å, O at 1.5 Å, O at 2.9 Å", "on_the_relaxed_bare_face": "each element's outermost atom lies at a depth of 0.0 Å for O and 0.8 Å for Hf", "hse06_gap_eV": 5.43, "r2scan_rvv10_gap_without_spin_orbit_coupling_eV": 4.29, "spin_orbit_coupling_included": true, "bare_ionisation_energy_eV": 7.86, "bare_electron_affinity_eV": 2.43}, "film": {"formula": "CdBr2", "space_group": "P6_3mc", "lattice_lengths_A": [3.99, 3.99, 12.612], "face": "(0001)", "cells_in_the_ending": 1, "outer_planes_before_relaxing": "Br, Cd at 1.6 Å", "on_the_relaxed_bare_face": "each element's outermost atom lies at a depth of 0.0 Å for Br and 1.5 Å for Cd", "note": "The lattice lengths are the unstrained crystal's, and the bare levels the strained film's.", "hse06_gap_eV": 3.89, "r2scan_rvv10_gap_without_spin_orbit_coupling_eV": 3.42, "spin_orbit_coupling_included": true, "bare_ionisation_energy_eV": 7.85, "bare_electron_affinity_eV": 3.96}, "fit": "3 cells of CdBr₂(0001) on 4 of HfO₂(111), with [01-10] along [10-1], in 44.0 Å² and 120 atoms; the film is strained by +3.1% and +3.1% in the plane and −2.4% along its normal", "values": {"valence_offset_eV": -0.13, "conduction_offset_eV": -1.67, "work_of_separation_J_per_m2": 0.24, "shortest_distance_across_A": 3.25, "interface_dipole_eV": -0.14, "alignment": "between types I and II, as the two valence edges are nearly level"}, "standard_errors": {}, "definitions": {"valence_offset_eV": "The film's valence edge less the substrate's.", "conduction_offset_eV": "The film's conduction edge less the substrate's.", "work_of_separation_J_per_m2": "The energy to part the interface into two relaxed slabs, with the film still strained.", "shortest_distance_across_A": "The shortest distance between an atom of the substrate and one of the film.", "interface_dipole_eV": "How far joining raises the film's levels against the substrate's, from where a common vacuum level puts them."}, "search": ["the learned potential PET-MAD, with D3's dispersion, relaxed 32 placings, and has a work of separation of 0.24 J/m² for this one", "HfO₂ ends, before relaxing and in one cell of its face, in O, Hf at 0.7 Å, O at 1.5 Å, O at 2.9 Å", "CdBr₂ ends, before relaxing and in one cell of its face, in Br, Cd at 1.6 Å", "this CdBr₂ is the 4H polytype, with four planes of anions to a repeat"], "other_endings": [], "bonding": "shortest distance across 3.25 Å (Br–O, the film's atom first); contacts within 1.17 times their covalent radii and 0.7 Å of both atoms' shortest: none", "structure": {"cell_A": [[7.125, 0.0, 0.0], [-3.562, 6.17, 0.0], [0.0, 0.0, 57.6]], "symbols": "O Hf O O Hf O O Hf O O Hf O O Hf O O Hf O O Hf O O Hf O O Hf O O Hf O O Hf O O Hf O O Hf O O Hf O O Hf O O Hf O O Hf O O Hf O O Hf O O Hf O O Hf O O Hf O O Hf O O Hf O O Hf O O Hf O O Hf O O Hf O Br Cd Br Br Cd Br Br Cd Br Br Cd Br Br Cd Br Br Cd Br Br Cd Br Br Cd Br Br Cd Br Br Cd Br Br Cd Br Br Cd Br", "substrate_atoms": 84, "positions_from_the_learned_potential_A": [[0.0, 2.06, 7.08], [3.56, 6.16, 7.88], [1.78, 1.03, 8.62], [3.56, 6.17, 10.02], [1.78, 1.03, 10.76], [-0.0, 2.06, 11.49], [1.78, 1.03, 12.95], [0.0, 2.06, 13.68], [-0.0, 0.0, 14.41], [0.0, 2.06, 15.86], [-0.0, 0.0, 16.59], [1.78, 1.03, 17.32], [-0.0, 0.0, 18.77], [1.78, 1.03, 19.5], [0.0, 2.06, 20.23], [1.8, 1.02, 21.68], [-0.0, 2.06, 22.43], [0.02, 0.04, 23.15], [-0.02, 2.06, 24.62], [3.57, 6.16, 25.29], [1.81, 1.0, 26.07], [-1.78, 5.14, 7.08], [5.34, 3.08, 7.88], [0.0, 4.11, 8.62], [5.34, 3.08, 10.02], [-0.01, 4.11, 10.76], [-1.78, 5.14, 11.49], [-0.0, 4.11, 12.95], [-1.78, 5.14, 13.68], [-1.78, 3.09, 14.41], [-1.78, 5.14, 15.86], [-1.78, 3.09, 16.59], [-0.0, 4.11, 17.32], [-1.78, 3.09, 18.77], [-0.0, 4.11, 19.5], [-1.78, 5.14, 20.23], [0.01, 4.14, 21.69], [-1.78, 5.14, 22.42], [-1.75, 3.07, 23.14], [-1.82, 5.11, 24.56], [5.33, 3.08, 25.29], [0.03, 4.16, 26.07], [3.56, 2.06, 7.08], [-0.0, 6.16, 7.88], [5.34, 1.03, 8.62], [0.0, 6.17, 10.02], [5.34, 1.03, 10.76], [3.56, 2.06, 11.49], [5.34, 1.03, 12.95], [3.56, 2.06, 13.68], [3.56, 0.0, 14.41], [3.56, 2.06, 15.86], [3.56, 0.0, 16.59], [5.34, 1.03, 17.32], [3.56, 0.0, 18.77], [5.34, 1.03, 19.5], [3.56, 2.06, 20.23], [5.32, 1.01, 21.69], [3.56, 2.05, 22.42], [3.55, 0.0, 23.2], [3.57, 2.11, 24.55], [3.56, 0.0, 25.32], [5.29, 1.02, 26.08], [1.78, 5.14, 7.08], [1.78, 3.08, 7.88], [3.56, 4.11, 8.62], [1.78, 3.08, 10.02], [3.56, 4.11, 10.76], [1.78, 5.14, 11.49], [3.56, 4.11, 12.95], [1.78, 5.14, 13.68], [1.78, 3.09, 14.41], [1.78, 5.14, 15.86], [1.78, 3.09, 16.59], [3.56, 4.11, 17.32], [1.78, 3.09, 18.77], [3.56, 4.11, 19.5], [1.78, 5.14, 20.23], [3.55, 4.11, 21.72], [1.77, 5.14, 22.42], [1.75, 3.07, 23.16], [1.83, 5.14, 24.54], [1.79, 3.11, 25.3], [3.55, 4.12, 26.14], [1.16, 0.1, 50.52], [-0.03, 2.15, 49.01], [2.35, 2.15, 47.51], [-0.03, 2.15, 44.4], [1.16, 0.1, 42.88], [2.35, 2.15, 41.37], [1.16, 0.1, 38.24], [-0.03, 2.15, 36.72], [2.35, 2.15, 35.21], [-0.02, 2.13, 32.1], [1.16, 0.07, 30.6], [2.35, 2.15, 29.1], [4.72, 2.15, 50.52], [3.53, 4.21, 49.01], [-1.22, 4.21, 47.51], [3.53, 4.21, 44.4], [4.72, 2.15, 42.88], [-1.22, 4.21, 41.37], [4.72, 2.15, 38.24], [3.53, 4.21, 36.72], [-1.21, 4.21, 35.21], [3.54, 4.18, 32.12], [4.73, 2.14, 30.6], [-1.23, 4.17, 29.1], [1.16, 4.21, 50.52], [3.53, 0.1, 49.01], [5.91, 0.1, 47.51], [3.53, 0.1, 44.4], [1.16, 4.21, 42.88], [5.91, 0.1, 41.37], [1.16, 4.21, 38.24], [3.53, 0.1, 36.72], [5.91, 0.09, 35.21], [3.54, 0.07, 32.07], [1.17, 4.18, 30.6], [5.94, 0.05, 29.11]], "relaxed_positions_A": [[0.0, 2.06, 7.08], [3.56, 6.16, 7.88], [1.78, 1.03, 8.62], [3.56, 6.17, 10.02], [1.78, 1.03, 10.76], [-0.0, 2.06, 11.49], [1.78, 1.03, 12.95], [0.0, 2.06, 13.68], [0.0, 0.0, 14.41], [0.0, 2.06, 15.86], [0.0, 0.0, 16.59], [1.78, 1.03, 17.32], [0.0, 0.0, 18.77], [1.78, 1.03, 19.5], [0.0, 2.06, 20.23], [1.8, 1.02, 21.69], [0.0, 2.06, 22.44], [0.01, 0.03, 23.15], [-0.01, 2.06, 24.61], [3.57, 6.16, 25.3], [1.81, 1.0, 26.06], [-1.78, 5.14, 7.08], [5.34, 3.08, 7.88], [0.0, 4.11, 8.62], [5.34, 3.08, 10.02], [-0.01, 4.11, 10.76], [-1.78, 5.14, 11.49], [0.0, 4.11, 12.95], [-1.78, 5.14, 13.68], [-1.78, 3.09, 14.41], [-1.78, 5.14, 15.86], [-1.78, 3.09, 16.59], [0.0, 4.11, 17.32], [-1.78, 3.09, 18.77], [0.0, 4.11, 19.5], [-1.78, 5.14, 20.23], [0.0, 4.14, 21.69], [-1.78, 5.14, 22.43], [-1.75, 3.07, 23.15], [-1.82, 5.11, 24.56], [5.33, 3.08, 25.29], [0.03, 4.16, 26.07], [3.56, 2.06, 7.08], [-0.0, 6.16, 7.88], [5.34, 1.03, 8.62], [0.0, 6.17, 10.02], [5.34, 1.03, 10.76], [3.56, 2.06, 11.49], [5.34, 1.03, 12.95], [3.56, 2.06, 13.68], [3.56, 0.0, 14.41], [3.56, 2.06, 15.86], [3.56, 0.0, 16.59], [5.34, 1.03, 17.32], [3.56, 0.0, 18.77], [5.34, 1.03, 19.5], [3.56, 2.06, 20.23], [5.32, 1.01, 21.69], [3.56, 2.05, 22.42], [3.55, -0.0, 23.2], [3.56, 2.11, 24.55], [3.56, 0.0, 25.32], [5.3, 1.02, 26.07], [1.78, 5.14, 7.08], [1.78, 3.08, 7.88], [3.56, 4.11, 8.62], [1.78, 3.08, 10.02], [3.56, 4.11, 10.76], [1.78, 5.14, 11.49], [3.56, 4.11, 12.95], [1.78, 5.14, 13.68], [1.78, 3.09, 14.41], [1.78, 5.14, 15.86], [1.78, 3.09, 16.59], [3.56, 4.11, 17.32], [1.78, 3.09, 18.77], [3.56, 4.11, 19.5], [1.78, 5.14, 20.23], [3.56, 4.11, 21.72], [1.78, 5.14, 22.42], [1.75, 3.07, 23.16], [1.83, 5.13, 24.55], [1.79, 3.1, 25.3], [3.55, 4.12, 26.13], [1.16, 0.08, 50.51], [-0.03, 2.14, 49.01], [2.35, 2.14, 47.5], [-0.03, 2.14, 44.39], [1.16, 0.08, 42.87], [2.35, 2.14, 41.36], [1.16, 0.08, 38.23], [-0.03, 2.14, 36.72], [2.35, 2.14, 35.2], [-0.02, 2.13, 32.11], [1.16, 0.06, 30.61], [2.35, 2.14, 29.1], [4.72, 2.14, 50.51], [3.54, 4.2, 49.01], [-1.21, 4.2, 47.5], [3.53, 4.2, 44.39], [4.72, 2.14, 42.87], [-1.21, 4.2, 41.36], [4.72, 2.14, 38.23], [3.54, 4.2, 36.72], [-1.21, 4.2, 35.2], [3.54, 4.18, 32.13], [4.73, 2.13, 30.61], [-1.23, 4.18, 29.1], [1.16, 4.2, 50.51], [3.54, 0.08, 49.01], [5.91, 0.08, 47.5], [3.53, 0.08, 44.39], [1.16, 4.2, 42.87], [5.91, 0.08, 41.36], [1.16, 4.2, 38.23], [3.54, 0.08, 36.72], [5.91, 0.08, 35.2], [3.54, 0.07, 32.09], [1.17, 4.18, 30.61], [5.93, 0.05, 29.11]], "largest_force_eV_per_A": 0.048}, "run_times": ["structure search with the learned potential PET-MAD and D3 (120 atoms): 252 s on 16 vCPUs (AMD EPYC).", "r²SCAN+rVV10 potentials and edges of a bulk crystal in our DFT code, 2 runs (3 to 6 atoms): 5 to 7 s each on 16 vCPUs (AMD EPYC, Intel Xeon).", "HSE06 band edges of a bulk crystal in our DFT code, 2 runs (3 to 6 atoms): 8 to 9 s each on 16 vCPUs (AMD EPYC, Intel Xeon).", "r²SCAN+rVV10 relaxation of a slab in our DFT code, 3 runs (36 to 120 atoms): 34 to 605 s each on 16 vCPUs (Intel Xeon).", "r²SCAN+rVV10 single point of a slab in our DFT code, 3 runs (36 to 120 atoms): 30 to 319 s each on 16 vCPUs (AMD EPYC, Intel Xeon)."]}